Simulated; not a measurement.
{"formula": "CaY2RhO6", "space_group": "P2_1/c", "property": "magnetic ordering temperature, exchange couplings and magnons", "method": {"name": "r²SCAN fit to collinear orders' energies, with a classical Monte Carlo", "program": "The DFT code and UppASD 6.0.2", "known_error": "On insulators in our tests, it came within a quarter of the measured ordering temperature for 8 of 17, and was mostly too high."}, "notes": ["These values belong to the calculated collinear order, which may well not be the real one, and another order would have others.", "The couplings are from the energies of collinear orders, with the relaxed crystal held. 17 runs were made, in cells of up to 40 atoms. The k-meshes have 80 to 160 points.", "The Curie–Weiss temperature is much rougher than an ordering temperature, and can have the wrong sign where couplings compete.", "A coupling's neighbours are the number of such pairs that an atom of its first site has, on average.", "With the same couplings, quantum spins S would have mean-field and Curie–Weiss temperatures (S + 1)/S times as large as these classical ones.", "The remaining notes are on the crystal's structure and ground state.", "r²SCAN can choose the wrong magnetic order, or give one to a crystal that really has none."], "caution": "Some of these results are doubtful; see the notes after them.", "values": {"curie_temperature_K": 19, "mean_field_temperature_K": 27, "curie_weiss_temperature_K": 27, "model_keeps_the_order": true, "magnon_bandwidth_meV": 26, "spin_wave_stiffness_meV_Å2": 61, "exchange_stiffness_pJ_per_m": 0.19, "mean_spins_with_what_they_induce_μB": {"Rh": 1.0}, "chief_couplings": [{"pair": "Rh–Rh", "distance_Å": 5.43, "neighbours": 2, "J_meV": -0.27}, {"pair": "Rh–Rh", "distance_Å": 5.6, "neighbours": 4, "J_meV": 1.45}, {"pair": "Rh–Rh", "distance_Å": 5.63, "neighbours": 4, "J_meV": 0.19}, {"pair": "Rh–Rh", "distance_Å": 5.83, "neighbours": 2, "J_meV": 0.11}, {"pair": "Rh–Rh", "distance_Å": 7.92, "neighbours": 2, "J_meV": 0.1}, {"pair": "Rh–Rh", "distance_Å": 7.97, "neighbours": 2, "J_meV": 0.29}]}, "structure": {"cell": {"a": 5.428, "b": 5.831, "c": 9.625, "beta": 124.66}, "sites": [["Y", "4e", 0.2217, 0.0675, 0.7454], ["Ca", "2a", 0, 0, 0], ["Rh", "2d", 0.5, 0, 0.5], ["O", "4e", 0.1445, 0.1768, 0.4404], ["O", "4e", 0.243, 0.7086, 0.4158], ["O", "4e", 0.4122, 0.0709, 0.2719]], "relaxed_in": "r²SCAN", "starting_structure": "a guess, made by putting other elements into a known structure and scaling its cell"}, "ground_state": {"method": "r²SCAN", "program": "dft", "energy_above_hull_meV_per_atom": 82, "magnetic_order": "ferromagnetic", "kind_of_order_is_decided_in_this_method": false}, "notes_on_the_results": {"notes": ["They are fitted to E = −Σ J e·e over pairs of unit vectors, so a positive J favours parallel spins. There are 6 couplings, out to 8.0 Å, which take in those of longer bonds. The fit has no separate term for one bond within that reach, at 7.97 Å, so its coupling is either missing or taken in by others. The fit misses the energies by 0.06 meV per spin, where those energies span 6.6 meV per spin. In this method it is a metal, whose couplings can reach much further than these cells show, so the fit is rougher than an insulator's.", "All of one atom's couplings add up to: Rh +7.01 meV.", "In the model this order is stable against every small turn, so no spiral, canting or other order lies lower.", "Moments this small change their size as they turn, which the model leaves out, so the temperatures may be wrong by a factor of two or more.", "The magnons are from linear spin-wave theory without anisotropy. Their stiffness is the geometric mean of three principal values that run from 19 to 140 meV Å². The higher magnons would be broadened by the electrons' spin flips. The model holds these small moments at a fixed size, so its magnons may be far off.", "The remaining notes are on the crystal's structure and ground state.", "The crystal's relaxation moved far from the starting structure.", "The magnetic order is undecided, since the lowest states are too close to rank with confidence.", "The gap depends on the order: in r²SCAN and on the same k-points, another state, with opposed spins and no net moment, has a gap of 0.28 eV.", "Without a U, the gap in r²SCAN of a compound with moments on an open d shell can be several times too narrow.", "The ground state leaves out spin–orbit coupling, which is strong on Rh, and can change or remove the moments, and with them the order and any gap."]}, "run_times": {"this_property": ["r²SCAN single point, 17 runs (spin-polarised): from 21 s (20 atoms, 160 k-points) to 97 s (40 atoms, 80 k-points) on 16 vCPUs (AMD EPYC), summing to 15 min.", "UppASD, classical Heisenberg Monte Carlo temperature scan with the model's ground state and spin waves (2 spins and 16 couplings per cell, supercells of some thousands of spins): 19 s on 16 vCPUs (AMD EPYC).", "Together these used 4.2 vCPU-hours."]}}